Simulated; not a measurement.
{"formula": "CaGdAl3O7", "space_group": "P2_1", "property": "orbital make-up of the electronic states", "method": {"name": "r²SCAN, with Löwdin's projections of the states", "program": "our DFT code", "known_error": "In our tests on 61 crystals, our DFT code and VASP agreed within 0.05 eV on a centre and 1 point on a share nine times in ten, but another choice of orbitals often changes a share by 10 to 60% of itself, and typically moves a centre by 0.1 eV, or by 0.3 for an early metal's d and 0.7 for a metal's p."}, "notes": ["Our DFT code projects the states on free atoms' orbitals, made orthogonal by Löwdin's method, and our own script averages over energy, so counts and shares are approximate.", "A shell's centre is the mean energy of the middle 80% of its filled states, over all its element's atoms, and its marks are the means around their 10% and 90% points. Its count includes its share of the bonds, so a formally empty shell has one too.", "What a shell has below the lowest energy that is counted, as in the 2s bands of N, O and F, is left out, so its count can be short.", "r²SCAN puts Gd's filled 4f states about 3 eV too high, and its empty ones too low.", "Energies are from the valence-band top, and states are counted down to −12 eV. A shell may have gaps between its marks, so its centre is a mean and needn't be a level. Weight in a distant band can pull a mark far out, and the centre too.", "The shares of the highest filled and the lowest empty state are means over any states that are degenerate with them. Those within 0.3 eV can differ, since a flatter band nearby can outweigh that state.", "The rest of the states lies in shells that aren't named, such as most elements' outer s, or in no orbital, as between the atoms. At the lowest empty state it is so large that the named shells are a poor description. Most metals' empty p shells aren't projected on, so their neighbours' counts and shares take in part of that weight.", "The empty d shell of Ca is projected on for the shares, and not for the counts.", "The d shells of Ca and Gd are wide enough to take in part of the neighbours' states, so their weight in the filled states can be too high.", "These states are calculated without spin–orbit coupling, which would split Gd 4f.", "The remaining notes are on the crystal's structure and ground state.", "The gap in r²SCAN is typically 20 to 30% too narrow, by our tests.", "r²SCAN can choose the wrong magnetic order, or give one to a crystal that really has none."], "caution": "The crystal's structure or ground state is in some doubt; see the notes after the results.", "structure": {"cell": {"a": 5.071, "b": 7.703, "c": 7.719, "beta": 89.57}, "sites": [["Ca", "2a", 0.0223, 0, 0.4199], ["Gd", "2a", 0.0056, 0.6815, 0.0943], ["Al", "2a", 0.4553, 0.4851, 0.8943], ["Al", "2a", 0.4626, 0.1971, 0.607], ["Al", "2a", 0.4981, 0.3401, 0.2416], ["O", "2a", 0.1971, 0.698, 0.3761], ["O", "2a", 0.2036, 0.9814, 0.0981], ["O", "2a", 0.2806, 0.4202, 0.0839], ["O", "2a", 0.3017, 0.007, 0.679], ["O", "2a", 0.3041, 0.6869, 0.8645], ["O", "2a", 0.3102, 0.3511, 0.741], ["O", "2a", 0.3222, 0.2354, 0.4053]], "relaxed_in": "r²SCAN", "starting_structure": "a guess, made by putting other elements into another crystal's structure, and relaxing or resizing it with learned potentials"}, "values": {"filled_shells": {"Gd 5d": {"electrons_per_atom": 1.1, "centre_eV": -2.18, "lower_mark_eV": -4.1, "upper_mark_eV": -0.7}, "Gd 4f": {"electrons_per_atom": 7.1, "centre_eV": -2.2, "lower_mark_eV": -2.5, "upper_mark_eV": -1.7}, "Al 3p": {"electrons_per_atom": 0.7, "centre_eV": -2.92, "lower_mark_eV": -4.2, "upper_mark_eV": -1.3}, "O 2p": {"electrons_per_atom": 5.2, "centre_eV": -1.85, "lower_mark_eV": -4.0, "upper_mark_eV": -0.4}}, "shares_within_0.3_eV_of_the_valence_band_top_percent": {"O 2p": 93, "Gd 4f": 2, "Al 3p": 1, "Ca 3d": 1, "Gd 5d": 1, "the rest": 2}, "shares_within_0.3_eV_of_the_conduction_band_bottom_percent": {"Gd 4f": 97, "O 2p": 1, "Gd 5d": 1, "the rest": 1}, "shares_of_the_highest_filled_state_percent": {"O 2p": 95, "Gd 4f": 2, "Al 3p": 1, "the rest": 2}, "shares_of_the_lowest_empty_state_percent": {"Gd 5d": 18, "O 2p": 6, "Ca 3d": 3, "Al 3p": 1, "the rest": 71}, "other_spins_edge_below_the_valence_band_top_eV": 0.06, "other_spins_edge_above_the_conduction_band_bottom_eV": 0.02, "top_and_bottom_have_opposite_spins": false}, "ground_state": {"method": "r²SCAN", "program": "our DFT code", "energy_above_hull_meV_per_atom": 17, "magnetic_order": "ferromagnetic", "kind_of_order_is_decided_in_this_method": false}, "notes_on_the_results": {"notes": ["The remaining notes are on the crystal's structure and ground state.", "The magnetic order is undecided, since the lowest states are too close to rank with confidence.", "The gap depends on the order: in r²SCAN and on the same k-points, another state, with opposed spins and no net moment, has a gap that is 0.08 eV wider."]}, "run_times": {"this_property": ["Our DFT code, r²SCAN single point with density of states, 2 runs (24 atoms, 80 k-points, 616-point k-mesh for the density of states, spin-polarised): 1.8 to 5.3 min each on 16 vCPUs.", "Of these, the runs added for the analysis of the shells (methods run: r²SCAN) used 29 vCPU-minutes.", "Of these, the runs added for the analysis of the band edges (methods run: r²SCAN) used 85 vCPU-minutes.", "A calculation may also rest on runs that weren't added for it."]}}